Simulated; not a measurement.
{"reaction": "TiCl4 + GeH3 → TiCl3 + GeH3Cl", "what": "Abstraction in the gas: GeH3 takes Cl from Ti.", "about": "One reaction of two uncharged molecules in the gas. The first is a precursor for atomic layer or chemical vapour deposition, a fragment of one or the product of its earlier exchanges, and the other a co-reactant, etchant, by-product or radical that it may meet. Such reactions run where doses overlap, and are only analogues of those on a surface. The reaction was listed by rule, so the same pair may react faster in another way, and its molecules may never have been made. Each is taken as a monomer, though some, such as BH3 and many of Al's, dimerise. Formulas show which atoms are joined, and no multiple bonds.", "method": {"program": "PySCF 2.15.1, in Gaussian basis sets with density fitting. Elements beyond Kr have scalar-relativistic core potentials, and lighter ones no relativity.", "search": "The learned potential OrbMol-v2 searched each molecule's shapes, conformers and spins. It sought the path from random guesses with the bonds half made, and by drawing the free molecules together, and followed each saddle down on both sides. Isomers of one complex are taken to interconvert freely.", "structures": "The lowest few forms of each molecule and the lowest path's saddles were relaxed in ωB97X-D3(BJ), in def2-TZVP with def2-SVP on C and H. So were that path's intermediates, and the reactants' complex and the deepest one where the potential binds them by over 34 kJ/mol, in one whole spin. That functional also gave the harmonic vibrations (by finite differences), the dipoles, the Mayer bond orders and the Hirshfeld charges, whose free atoms are spherical, spin-restricted Hartree–Fock ones.", "energies": "Single points on those structures in def2-TZVPD, with no counterpoise correction. ωB97M-V is the main method, and each molecule has the spin that is lowest in it. Open shells are unrestricted, and so is a singlet saddle, pair's complex or molecule with a partly filled d shell, where ωB97X-D3(BJ) finds that lower. Those states were tested for stability only in that functional, from which the others start. The d⁰ molecules of Cr, Ru and Os were tested too, unless a doubt says otherwise, but are taken as open shells only where all four functionals prefer that by 8 kJ/mol or more, since exact exchange favours it. Other singlet molecules are restricted and untested. r²SCAN has no exact exchange, and usually puts barriers too low. Spin–orbit coupling is left out, but for the levels of free O, OH and halogen atoms, which are from separate first-order PBE0 runs in our DFT code.", "CCSD(T)": "On restricted Hartree–Fock orbitals with a frozen core, in def2-TZVPP, plus MP2's change on going to def2-QZVPP. It isn't extrapolated to a complete basis. Transition metals' outer s and p shells, and the d shells of Ga to Br and In to I, are correlated in these valence bases with no counterpoise correction, which overbinds their saddles and complexes (by up to 26 kJ/mol, or 39%, in a few tests in MP2).", "thermal_terms": "Ideal gases at 1 bar, of rigid rotors with unscaled harmonic vibrations, each in one conformer. The entropy of modes under about 100 cm⁻¹ is damped by Grimme's formula. All the methods share these terms.", "rates": "Transition-state theory from the free reactants over each saddle, with Eckart's tunnelling. That is in series with their meeting, as hard spheres 5 Å across, and with the products' parting, by detailed balance with such a meeting (or for a single product, with its falling apart at kT/h). They're forward rates, in the limit of high pressure, with any complex in a steady state. An error of 10 kJ/mol changes one eightfold at 300 °C. The shared entropies' error can be tenfold too, and isn't in the spread."}, "known_errors": ["Against measurements on small molecules, ωB97M-V missed three of our five marks. Its reaction enthalpies are off by 7 kJ/mol on average (8%) in 27 cases with no transition metal, which passed, and by 20 (24%) in 14 with one, which missed. Its 16 rates of abstraction are off threefold on average, which passed. Its 12 other rates are off twentyfold, and their changes between like cases by 106%, which missed. The worst are its only two of transition metals: Ti(NMe2)4 with NH3 is ten million times too slow, for no known reason, and Fe(CO)4 with H2, which changes spin, 20,000 times too fast. Its 20 activation energies are off by 7 kJ/mol (42%), which missed. In that order CCSD(T), which lacks that Ti case, is off by 6%, 16%, elevenfold, eightfold and 21%. Four more cases have no calculated rate. Nearly all the rates are of silanes and germanes, and none is of Mo, W, Ru, Rh or Ir, nor of an exchange between centres, a silylation, an addition to an oxo or a transfer of O.", "In 47 random cases with a rate, most of them small, a separate search from other random starts gave one over ten times higher in 1 (2%), by 300,000 times, and over ten times lower in 2.", "DFT refines only the potential's lowest saddle for a stage, unless that fails. "], "molecules": {"TiCl4": {"spin": "singlet", "reacting_bonds": ["Ti–Cl 2.16 Å, order 1.20"], "dipole_D": 0.0, "symmetry_number": 12}, "GeH3": {"spin": "doublet", "dipole_D": 0.02, "symmetry_number": 3}, "TiCl3": {"spin": "doublet", "dipole_D": 0.0, "symmetry_number": 6}, "GeH3Cl": {"spin": "singlet", "reacting_bonds": ["Ge–Cl 2.15 Å, order 1.01"], "charges_e": ["Ge +0.33"], "dipole_D": 2.04, "symmetry_number": 3}}, "reaction_enthalpy_at_298_K_kJ_mol": {"ωB97M-V": -62.2, "PW6B95-D3(BJ)": -48.0, "PBE0-D3(BJ)": -40.2, "r²SCAN-D4": -1.2, "CCSD(T)": -35.6, "range": "61.0 kJ/mol, 163% of their mean size", "signs": "too near zero to tell"}, "of_which_zero_point_kJ_mol": 6.4, "reaction_entropy_at_298_K_J_mol_K": 17.2, "ωB97M-V_reaction_free_energy_at_1_bar_kJ_mol": {"100 °C": -68.5, "200 °C": -69.8, "300 °C": -71.1, "400 °C": -72.2}, "paths": [{"whole_spin": "doublet", "tries": 64, "path": "The lowest found. A lower one may exist.", "stages": [{"no_barrier": "On the potential the free reactants can fall together into the products' complex with no barrier. ωB97X-D3(BJ) single points at 16 places on that approach, from +2 to -147 kJ/mol over those molecules in their lowest spins, show none over 4 kJ/mol, though one between two of them wouldn't show, and that functional and basis tend to bind more than ωB97M-V does."}], "lowest_complexes_found": [{"what": "the products' complex", "enthalpy_over_the_free_reactants_at_298_K_kJ_mol": {"ωB97M-V": -118.9, "PW6B95-D3(BJ)": -102.5, "PBE0-D3(BJ)": -93.6, "r²SCAN-D4": -45.9, "range": "73.0 kJ/mol, 81% of their mean size", "signs": "agree"}, "entropy_at_298_K_J_mol_K": -121.1, "parting": ["Ti–Cl 2.46 Å, order 0.47"], "forming": ["Ge–Cl 2.23 Å, order 0.76"], "charge_on_the_first_reactants_atoms_e": -0.3, "spin_on_them": 0.99}, {"what": "the reactants' complex", "enthalpy_over_the_free_reactants_at_298_K_kJ_mol": {"ωB97M-V": -4.0, "PW6B95-D3(BJ)": -7.4, "PBE0-D3(BJ)": -5.4, "r²SCAN-D4": -2.0, "range": "5.4 kJ/mol, of values near zero", "signs": "too near zero to tell"}, "entropy_at_298_K_J_mol_K": -97.0, "parting": ["Ti–Cl 2.16 Å, order 1.18"], "forming": ["Ge–Cl 3.64 Å, order 0.00"], "charge_on_the_first_reactants_atoms_e": 0.01, "spin_on_them": 0.02}]}], "rates": {"no_saddle": "The methods enter only by the reaction's free energy, so their agreement says nothing of the rate's error.", "°C": [100, 200, 300, 400], "log10_rate_constant_cm3_per_molecule_and_s": {"ωB97M-V": [-9.5, -9.5, -9.4, -9.4], "PW6B95-D3(BJ)": [-9.5, -9.5, -9.4, -9.4], "PBE0-D3(BJ)": [-9.5, -9.5, -9.4, -9.4], "r²SCAN-D4": [-9.6, -9.5, -9.5, -9.5], "CCSD(T)": [-9.5, -9.5, -9.4, -9.4], "range": [0.1, 0.0, 0.1, 0.1]}, "ωB97M-V_log10_chance_per_collision": [0.0, 0.0, 0.0, 0.0], "ωB97M-V_limited_at_300_°C_by": "the reactants' meeting, so this is only a ceiling, and the need to line up can make the real rate far lower"}, "run_times": ["search over shapes, conformers and spins, with the learned potential OrbMol-v2, 4 runs (4 to 5 atoms): 11 to 18 s each on 4 vCPUs (AMD EPYC, Intel Xeon).", "ωB97X-D3(BJ) relaxations and vibrations, and single points in four functionals, in PySCF (5 atoms): 186 s on 8 vCPUs (AMD EPYC).", "ωB97X-D3(BJ) relaxations and vibrations, and single points in four functionals, in PySCF, 2 runs (4 to 5 atoms): 32 to 82 s each on 4 vCPUs (AMD EPYC).", "ωB97X-D3(BJ) relaxations and vibrations, and single points in four functionals, in PySCF (4 atoms): 336 s on 16 vCPUs (AMD EPYC).", "search for a reaction's path, with the learned potential OrbMol-v2 (9 atoms): 109 s on 16 vCPUs (AMD EPYC).", "ωB97X-D3(BJ) single points along a path, in PySCF (9 atoms): 2,311 s on 8 vCPUs (AMD EPYC).", "ωB97X-D3(BJ) relaxation of a complex, its vibrations, and single points in four functionals, in PySCF, 2 runs (9 atoms): 1,179 to 1,889 s each on 8 vCPUs (AMD EPYC, Intel Xeon).", "CCSD(T) in a triple-zeta basis, and MP2 in that and a quadruple-zeta one, in PySCF, 2 runs (4 to 5 atoms): 423 to 815 s each on 8 vCPUs (AMD EPYC).", "CCSD(T) in a triple-zeta basis, and MP2 in that and a quadruple-zeta one, in PySCF, 2 runs (4 to 5 atoms): 41 to 65 s each on 4 vCPUs (AMD EPYC)."]}